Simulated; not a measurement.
{"formula": "Ca5Sn3F", "space_group": "I4/mcm", "property": "Bader charges", "method": {"name": "r²SCAN, with Bader's analysis of the density", "program": "our DFT code", "known_error": "In our tests on over 100 crystals, our DFT code's and VASP's mean charges of an element differed by 0.01 e in the median, and by about 0.3 e at most, in perchlorates, where our DFT code's match a calculation with all the electrons."}, "notes": ["Sites are numbered by element in the order of the structure's list, and are given only where an element's atoms differ by 0.05 e or more.", "A Bader charge is not an oxidation state: in a salt it's usually smaller, and in an alloy it also counts how the atoms share the space.", "Our own script averages the atoms' charges, and gives any maximum of the density on a bond between two like atoms of a non-metal or metalloid to those atoms.", "Electrons between the atoms, as in an electride, count as an atom's unless the density has a maximum there.", "The values leave out spin–orbit coupling."], "caution": "The crystal's structure or ground state is in some doubt; see the notes after the results.", "structure": {"cell": {"a": 8.153, "c": 15.006}, "sites": [["Ca", "4c", 0, 0, 0], ["Ca", "16l", 0.1597, 0.6597, 0.1523], ["Sn", "4a", 0, 0, 0.25], ["Sn", "8h", 0.3734, 0.8734, 0], ["F", "4b", 0, 0.5, 0.25]], "relaxed_in": "r²SCAN", "starting_structure": "a guess, made by putting other elements into another crystal's structure, and relaxing or resizing it with learned potentials"}, "values": {"mean_charges_e": {"Ca": 1.38, "Sn": -2.0, "F": -0.92}, "charges_of_unlike_sites_e": {"Ca1": 1.34, "Ca2": 1.39, "Sn1": -2.42, "Sn2": -1.79}, "mean_basin_volumes_Å3": {"Ca": 15.7, "Sn": 51.7, "F": 15.5}}, "ground_state": {"method": "r²SCAN", "program": "our DFT code", "energy_above_hull_meV_per_atom": 0, "magnetic_order": "ferromagnetic", "kind_of_order_is_decided_in_this_method": false}, "notes_on_the_results": {"notes": ["The remaining notes are on the crystal's structure and ground state.", "The magnetic order is undecided, since the lowest states are too close to rank with confidence. DFT often gives a metal weak moments that the real one lacks, so this one's may not be real."]}, "run_times": {"this_property": ["Our DFT code, r²SCAN single point with Bader charges (18 atoms, 200 k-points, spin-polarised): 55 s on 16 vCPUs (AMD EPYC)."]}}